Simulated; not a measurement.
{"reaction": "MoO2(acac)2 + H2 → Mo(acac)2(OH)2", "what": "[3+2] addition in the gas: the H–H bond of H2 splits between two oxo ligands, which reduces the Mo.", "abbreviations": {"acac": "acetylacetonate, C5H7O2"}, "about": "One reaction of two uncharged molecules in the gas. The first is a precursor for atomic layer or chemical vapour deposition, a fragment of one or the product of its earlier exchanges, and the other a co-reactant, etchant, by-product or radical that it may meet. Such reactions run where doses overlap, and are only analogues of those on a surface. The reaction was listed by rule, so the same pair may react faster in another way, and its molecules may never have been made. Each is taken as a monomer, though some, such as BH3 and many of Al's, dimerise. Formulas show which atoms are joined, and no multiple bonds.", "method": {"program": "PySCF 2.15.1, in Gaussian basis sets with density fitting. Elements beyond Kr have scalar-relativistic core potentials, and lighter ones no relativity.", "search": "The learned potential OrbMol-v2 searched each molecule's shapes, conformers and spins. It sought the path from random guesses with the bonds half made, and by drawing the free molecules together, and followed each saddle down on both sides. Isomers of one complex are taken to interconvert freely.", "structures": "The lowest few forms of each molecule and the lowest path's saddles were relaxed in ωB97X-D3(BJ), in def2-TZVP with def2-SVP on C and H. So were that path's intermediates, and the reactants' complex and the deepest one where the potential binds them by over 34 kJ/mol, in one whole spin. That functional also gave the harmonic vibrations (by finite differences), the dipoles, the Mayer bond orders and the Hirshfeld charges, whose free atoms are spherical, spin-restricted Hartree–Fock ones. A structure that is marked as repeated is ωB97X-V's instead, as are its vibrations.", "energies": "Single points on those structures in def2-TZVPD, with no counterpoise correction. ωB97M-V is the main method, and each molecule has the spin that is lowest in it. Open shells are unrestricted, and so is a singlet saddle, pair's complex or molecule with a partly filled d shell, where ωB97X-D3(BJ) finds that lower. Those states were tested for stability only in that functional, from which the others start. The d⁰ molecules of Cr, Ru and Os were tested too, unless a doubt says otherwise, but are taken as open shells only where all four functionals prefer that by 8 kJ/mol or more, since exact exchange favours it. Other singlet molecules are restricted and untested. r²SCAN has no exact exchange, and usually puts barriers too low. Spin–orbit coupling is left out, but for the levels of free O, OH and halogen atoms, which are from separate first-order PBE0 runs in our DFT code.", "thermal_terms": "Ideal gases at 1 bar, of rigid rotors with unscaled harmonic vibrations, each in one conformer. The entropy of modes under about 100 cm⁻¹ is damped by Grimme's formula. All the methods share these terms.", "rates": "Transition-state theory from the free reactants over each saddle, with Eckart's tunnelling. That is in series with their meeting, as hard spheres 5 Å across, and with the products' parting, by detailed balance with such a meeting (or for a single product, with its falling apart at kT/h). They're forward rates, in the limit of high pressure, with any complex in a steady state. An error of 10 kJ/mol changes one eightfold at 300 °C. The shared entropies' error can be tenfold too, and isn't in the spread."}, "known_errors": ["Against measurements on small molecules, ωB97M-V missed three of our five marks. Its reaction enthalpies are off by 7 kJ/mol on average (8%) in 27 cases with no transition metal, which passed, and by 20 (24%) in 14 with one, which missed. Its 16 rates of abstraction are off threefold on average, which passed. Its 12 other rates are off twentyfold, and their changes between like cases by 106%, which missed. The worst are its only two of transition metals: Ti(NMe2)4 with NH3 is ten million times too slow, for no known reason, and Fe(CO)4 with H2, which changes spin, 20,000 times too fast. Its 20 activation energies are off by 7 kJ/mol (42%), which missed. In that order CCSD(T), which lacks that Ti case, is off by 6%, 16%, elevenfold, eightfold and 21%. Four more cases have no calculated rate. Nearly all the rates are of silanes and germanes, and none is of Mo, W, Ru, Rh or Ir, nor of an exchange between centres, a silylation, an addition to an oxo or a transfer of O.", "In 47 random cases with a rate, most of them small, a separate search from other random starts gave one over ten times higher in 1 (2%), by 300,000 times, and over ten times lower in 2.", "DFT refines only the potential's lowest saddle for a stage, unless that fails. "], "molecules": {"MoO2(acac)2": {"spin": "singlet", "charges_e": ["Mo +0.93"], "dipole_D": 7.13, "symmetry_number": 2}, "H2": {"spin": "singlet", "reacting_bonds": ["H–H 0.76 Å, order 1.00"], "dipole_D": 0.0, "symmetry_number": 2}, "Mo(acac)2(OH)2": {"repeated": "So it was repeated in ωB97X-V, which gave any structure and vibrations here. ", "spin": "triplet", "other_spins_over_it_kJ_mol": {"singlet, as one determinant that mixes spins (⟨S²⟩ is 1.00 in ωB97M-V), so the pure spin's gap can be twice this": {"ωB97M-V": 36.9, "PW6B95-D3(BJ)": 32.1, "PBE0-D3(BJ)": 36.1, "r²SCAN-D4": 42.2}}, "reacting_bonds": ["H–O 0.97 Å, order 0.94"], "charges_e": ["Mo +0.76"], "dipole_D": 3.67, "symmetry_number": 2}}, "the_parted_bond_in_the_product": "H–H 4.06 Å, order 0.00", "reaction_enthalpy_at_298_K_kJ_mol": {"ωB97M-V": -63.5, "PW6B95-D3(BJ)": -37.1, "PBE0-D3(BJ)": -50.7, "r²SCAN-D4": -0.5, "range": "63.0 kJ/mol, 166% of their mean size", "signs": "too near zero to tell"}, "of_which_zero_point_kJ_mol": 25.3, "reaction_entropy_at_298_K_J_mol_K": -99.6, "ωB97M-V_reaction_free_energy_at_1_bar_kJ_mol": {"100 °C": -26.2, "200 °C": -15.9, "300 °C": -5.6, "400 °C": 4.6}, "paths": [{"whole_spin": "singlet", "tries": 172, "path": "The lowest found. A lower one may exist.", "stages": [{"saddle_between": "the reactants' complex and the product, by descents on the potential, whose saddle is like this one", "imaginary_mode_cm-1": "1921i", "enthalpy_over_the_free_reactants_at_298_K_kJ_mol": {"ωB97M-V": 184.0, "PW6B95-D3(BJ)": 176.1, "PBE0-D3(BJ)": 161.1, "r²SCAN-D4": 163.3, "range": "22.9 kJ/mol, 13% of their mean size", "signs": "agree"}, "of_which_zero_point_kJ_mol": 9.8, "entropy_at_298_K_J_mol_K": -131.7, "parting": ["H–H 1.05 Å, order 0.46"], "forming": ["H–O 1.30 Å, order 0.42", "H–O 1.30 Å, order 0.42"], "other_bonds_between_the_two": ["Mo–H 2.41 Å, order 0.16", "Mo–H 2.41 Å, order 0.17"], "charge_on_the_first_reactants_atoms_e": -0.06, "structure_Å": "Mo 0.00 0.00 0.00; C 0.48 2.38 -3.54; H 1.30 2.77 -4.16; H -0.11 1.66 -4.11; H -0.19 3.21 -3.25; C 0.99 1.71 -2.29; O 0.05 1.28 -1.51; C 2.34 1.60 -2.03; H 3.05 2.01 -2.75; C 2.85 1.07 -0.81; C 4.33 1.12 -0.53; H 4.91 1.49 -1.38; H 4.68 0.10 -0.26; H 4.51 1.76 0.34; O 2.13 0.58 0.09; C 1.98 -3.01 2.34; H 2.36 -2.23 3.02; H 1.08 -3.44 2.81; H 2.74 -3.79 2.20; C 1.58 -2.36 1.04; O 0.66 -1.46 1.17; C 2.15 -2.74 -0.16; H 2.91 -3.52 -0.15; C 1.72 -2.23 -1.42; C 2.29 -2.79 -2.70; H 3.10 -3.51 -2.52; H 1.48 -3.29 -3.25; H 2.66 -1.96 -3.32; O 0.85 -1.33 -1.54; O -0.54 1.04 1.30; O -1.67 -0.48 -0.23; H -1.82 0.86 1.33; H -2.31 0.19 0.68"}]}, {"whole_spin": "triplet", "tries": 276, "path": "None was found, which doesn't show that the reaction is slow."}], "rates": {"whole_spin": "singlet", "caution": "Some of these results are doubtful; see the notes after them.", "°C": [100, 200, 300, 400], "log10_rate_constant_cm3_per_molecule_and_s": {"ωB97M-V": [-37.0, -32.6, -29.3, -26.9], "PW6B95-D3(BJ)": [-35.9, -31.7, -28.6, -26.3], "PBE0-D3(BJ)": [-33.9, -30.1, -27.2, -25.1], "r²SCAN-D4": [-34.3, -30.3, -27.4, -25.3], "range": [3.1, 2.5, 2.1, 1.8]}, "ωB97M-V_log10_chance_per_collision": [-28.2, -23.8, -20.6, -18.2], "ωB97M-V_limited_at_300_°C_by": "a saddle", "ωB97M-V_tunnelling_factor_at_the_highest_saddle": [120.0, 7.7, 3.3, 2.3], "notes_on_the_results": {"caution": ["The triplet path has no rate, and may lie lower, so the real rate may be far higher than the one given."]}}, "doubts": ["A single product has to lose its energy in collisions, so at a reactor's low pressure the rate can be far lower, or the product may fall apart in another way.", "Some of these results are doubtful; see the notes after them."], "notes_on_the_results": {"doubts": ["The rate is the singlet path's, which the products in their lowest spins can reach only by a change of spin. That crossing wasn't calculated, and can make it far slower, unless they can first form in that spin at little cost.", "The triplet path has no rate, and may lie lower, so the real rate may be far higher than the one given."]}, "run_times": ["search over shapes, conformers and spins, with the learned potential OrbMol-v2, 2 runs (31 to 33 atoms): 189 to 340 s each on 16 vCPUs (AMD EPYC).", "ωB97X-D3(BJ) relaxations and vibrations, and single points in four functionals, in PySCF, 2 runs (31 to 33 atoms): 3,719 to 9,586 s each on 32 vCPUs (AMD EPYC).", "search over shapes, conformers and spins, with the learned potential OrbMol-v2 (2 atoms): 12 s on 4 vCPUs (Intel Xeon).", "ωB97X-D3(BJ) relaxations and vibrations, and single points in four functionals, in PySCF (2 atoms): 8 s on 4 vCPUs (AMD EPYC).", "search for a reaction's path, with the learned potential OrbMol-v2, 4 runs (33 atoms): 1,110 to 3,386 s each on 16 vCPUs (AMD EPYC).", "ωB97X-D3(BJ) saddle search and vibrations, and single points in four functionals, in PySCF (33 atoms): 6,430 s on 32 vCPUs (AMD EPYC).", "ωB97X-V relaxations and vibrations, and single points in four functionals, in PySCF (33 atoms): 14,669 s on 32 vCPUs (Intel Xeon)."]}